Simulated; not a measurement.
{"series": "Pairs of a vacancy of Ga with a defect on a site of N in wurtzite GaN, at the charge -1", "what_changes": "the partner", "about": "These values are gathered from the members' own records, and the series may have further members that aren't given here. A pair of members is compared in the methods that have both. The methods disagree on it if two put it in opposite orders, each by more than any stated margin, and it's otherwise too close to tell if one is within that margin. Signs are counted likewise. A percentage is null where the mean size is within the margin. Agreement between methods doesn't show that they're right.", "quantities": [{"quantity": "the relaxation volume with the Fermi level tied to the valence band's edge, in Å³", "methods_and_checks": ["Plane-wave PAW DFT, from supercells' stresses, with each method on its own lattice. Against measurements, and as a share of their mean size, HSE06 missed the volumes of 12 dopants in Si, Ge, GaAs and diamond by 20% on average, the pressure shifts of 16 levels in Si, Ge, GaAs and InP by 19%, and the traceless dipoles of 6 defects in Si and diamond by 26%, with every clear sign right. Most of those levels' shifts are largely the band's own. No other host was checked, and so no oxide or nitride."], "members": [{"member": "F on a site of N", "HSE06": 4.9, "DD-r²SCAN": 4.3, "r²SCAN": 4.1}, {"member": "O on a site of N", "HSE06": 2.3, "DD-r²SCAN": 1.9, "r²SCAN": 1.2}, {"member": "S on a site of N", "HSE06": 9.3, "DD-r²SCAN": 9.1, "r²SCAN": 8.7}, {"member": "a vacancy of N", "HSE06": -1.5, "DD-r²SCAN": -1.9, "r²SCAN": -2.5}], "agreement": {"margin": 0.7, "all methods": {"on_each_member's_sign": {"agree": 4, "disagree": 0}, "on_each_pair's_order": {"agree": 6, "disagree": 0}}, "DD-r²SCAN against HSE06": {"on_each_member's_sign": {"agree": 4, "disagree": 0}, "on_each_pair's_order": {"agree": 6, "disagree": 0}, "mean_difference": -0.4, "mean_absolute_difference_as_percent_of_the_mean_size": 8.9, "mean_absolute_difference_in_changes_between_members_as_percent_of_their_mean_size": 3.4}, "r²SCAN against HSE06": {"on_each_member's_sign": {"agree": 4, "disagree": 0}, "on_each_pair's_order": {"agree": 6, "disagree": 0}, "mean_difference": -0.875, "mean_absolute_difference_as_percent_of_the_mean_size": 19.4, "mean_absolute_difference_in_changes_between_members_as_percent_of_their_mean_size": 4.9}}}]}